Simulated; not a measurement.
{"formula": "Rb2LiEuI6", "space_group": "Fm-3m", "property": "magnetic ground state among collinear orders", "method": {"name": "r²SCAN+rVV10", "program": "dft", "known_error": "On compounds whose moments are Eu's in our tests, it told rightly whether a magnet has a net moment or is an antiferromagnet in 40 of 65, gave a net moment to 25 of the 51 antiferromagnets, and gave moments to all 6 that have no magnetic order. Its competing phases and elements may have used any of our builds. Put on one zero, their energies agreed within 0.13 meV per atom in nine of ten, but about one magnetic run in fifty ended in another state."}, "notes": ["The moments are spins alone, and a site's is that within a sphere whose radius is about 0.4 of its atom's shortest bond.", "The values with spin–orbit coupling rest on a further run, with no atom moved and the spins started along c. All the others leave it out.", "The polarisation is averaged over about 0.1 eV.", "r²SCAN can make the volume of a compound of divalent Eu 5% too small."], "caution": "Some of these results are doubtful; see the notes after them.", "values": {"magnetic_order": "ferromagnetic", "kind_of_order_is_decided_in_this_method": true, "net_moment_μB_per_formula_unit": 6.03, "magnetisation_T": 0.17, "site_moments_μB": {"Eu": 6.45, "I": -0.06}, "spin_polarisation_at_fermi_level_percent": 74, "with_spin_orbit": {"sizes_of_spin_moments_μB": {"Eu": 6.44}, "net_spin_moment_μB_per_formula_unit": 6.15}, "without_it_on_the_same_k_points": {"sizes_of_spin_moments_μB": {"Eu": 6.46}, "net_spin_moment_μB_per_formula_unit": 6.03}, "list_of_orders_from_another_structure_or_filling": [{"order": "parallel spins", "energy_meV_per_magnetic_atom": 0}, {"order": "spins opposed in 1/3 of the Eu–Eu pairs at 8.35 Å", "energy_meV_per_magnetic_atom": 5.6}, {"order": "spins opposed in all of the Eu–Eu pairs at 8.35 Å", "energy_meV_per_magnetic_atom": 11.7}]}, "structure": {"cell": {"a": 11.899}, "sites": [["Rb", "8c", 0.25, 0.25, 0.25], ["Li", "4a", 0, 0, 0], ["Eu", "4b", 0.5, 0.5, 0.5], ["I", "24e", 0.2424, 0, 0]], "relaxed_in": "r²SCAN+rVV10", "starting_structure": "a guess, made by putting other elements into a known structure and scaling its cell"}, "ground_state": {"method": "r²SCAN+rVV10", "program": "dft", "energy_above_hull_meV_per_atom": 60}, "notes_on_the_results": {"notes": ["By their coarse meshes of k-points, the list's energies can be several meV off.", "The runs in the list of orders had another structure, spin state or filling of the orbitals than the ground state, so their energies don't measure the coupling of its spins.", "This is the lowest state found from ten collinear starts. The list's distances and energies, per Eu, are from rougher runs with fewer k-points, on one structure close to the final one. With the two compared states relaxed and with the full k-points, the best other state lies 4.9 meV per Eu higher.", "Parallel spins gain 57 meV per Eu on leaving the crystal's symmetry, under which the electrons share a degenerate level's orbitals equally. That comes from filling some of those orbitals rather than others, together with the distortion, and mostly from the filling if the atoms hardly move.", "A distortion to a lower symmetry strains the crystal by up to 1.5%, which is averaged out in the structure that is given.", "The minority spin has a gap of 4.01 eV, with the Fermi level within 0.05 eV of its lower edge. r²SCAN puts europium's filled 4f states too high, which often closes a gap, and then makes its magnetic order and spin polarisation unreliable. In that functional the crystal's electrons nearly fill whole bands, so the real one may well be a semiconductor.", "r²SCAN+rVV10 can choose the wrong magnetic order in a metal."]}}